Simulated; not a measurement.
{"material": "amorphous La₅₆Si₂₄Al₂₀ oxide", "family": "silicate, aluminate and oxynitride glasses", "design": {"Al": 20, "Mg": 0, "Sr": 0, "La": 56, "Y": 0, "Sc": 0, "Ta": 0, "Ti": 0, "nitrogen": 0}, "nominal_atomic_percent": {"La": 21.37, "Si": 9.16, "Al": 7.63, "O": 61.83}, "method": "One small cell of this glass, which a learned potential quenched from the melt. r²SCAN in the DFT code relaxed the atoms without spin, in a cell whose volume the potential had set, and HSE06 was run on the result. A gap lies between a cell's highest filled and lowest empty levels at Γ, so tail and defect states count. The formation energy is from the elements' crystals and O₂ and N₂ molecules, with no correction. The quench is many orders of magnitude faster than any real melt's, and the glass has no hydrogen or pores, so a deposited film may be denser or lighter. This composition may crystallise or unmix when it is really melted.", "check_against_measurements": "None of these values has been checked against measurements.", "atoms_in_the_cell": {"Al": 6, "La": 16, "O": 49, "Si": 8}, "shows_crystalline_order": false, "formation_energy_ev_per_atom": -3.39, "r2scan_gap_ev": 4.1, "hse06_gap_ev": 5.246, "relaxation": {"converged": true, "steps": 7, "energy_change_ev": -0.146, "largest_force_left_ev_per_angstrom": 0.039}, "structure_from_the_learned_potential": {"cubic_cell_side_angstrom": 10.56, "positions_angstrom": {"Al": [[2.692, 4.728, 3.873], [10.055, 6.056, 7.494], [2.261, 4.078, 0.916], [2.877, 5.097, 8.761], [8.135, 3.974, 6.54], [5.206, 4.215, 2.723]], "La": [[4.994, 2.892, 6.418], [9.993, 9.64, 8.343], [3.101, 6.997, 1.756], [1.258, 3.179, 6.276], [5.543, 9.816, 7.06], [4.58, 6.438, 5.857], [8.953, 0.923, 5.655], [0.07, 6.377, 4.338], [10.115, 2.952, 9.428], [6.764, 7.178, 2.788], [8.125, 0.181, 1.048], [10.145, 2.758, 3.028], [6.053, 5.525, 9.358], [1.591, 0.012, 0.941], [10.237, 7.143, 0.477], [2.153, 10.234, 5.452]], "O": [[5.216, 7.333, 0.446], [8.82, 3.244, 1.025], [3.002, 10.527, 3.054], [10.425, 1.351, 7.662], [8.038, 9.322, 6.8], [4.222, 8.906, 9.057], [4.348, 4.739, 7.869], [8.208, 1.168, 9.476], [8.947, 6.837, 6.307], [8.803, 8.63, 2.412], [3.422, 4.09, 2.358], [3.92, 8.741, 6.02], [8.232, 5.768, 0.115], [4.142, 9.795, 0.876], [6.598, 9.477, 10.394], [10.195, 7.243, 8.76], [3.425, 4.926, 10.432], [2.055, 8.26, 10.399], [0.849, 8.401, 2.32], [10.103, 9.776, 10.541], [5.666, 1.197, 8.336], [0.717, 5.644, 6.329], [5.703, 0.437, 2.583], [3.132, 1.47, 6.33], [1.478, 4.045, 8.599], [6.488, 7.378, 7.575], [6.46, 4.585, 1.539], [1.776, 9.34, 7.973], [5.643, 2.841, 3.7], [6.595, 4.721, 6.251], [6.225, 0.802, 5.23], [4.815, 8.509, 2.967], [1.175, 5.474, 1.223], [9.175, 3.355, 5.264], [6.771, 7.729, 5.04], [9.178, 4.566, 7.871], [5.092, 5.756, 3.535], [7.955, 1.398, 3.337], [10.304, 0.244, 2.45], [1.331, 2.547, 0.796], [7.651, 2.352, 7.202], [1.06, 4.165, 3.969], [8.784, 5.402, 2.637], [2.428, 6.468, 3.909], [6.74, 3.386, 9.436], [10.356, 9.116, 4.642], [3.416, 4.243, 5.352], [2.803, 6.809, 8.269], [0.518, 1.399, 4.85]], "Si": [[2.637, 8.296, 8.862], [8.093, 4.673, 1.319], [7.028, 1.994, 8.708], [7.617, 7.744, 6.43], [10.204, 9.271, 3.034], [4.409, 9.986, 2.522], [5.132, 8.866, 10.45], [6.379, 1.406, 3.737]]}}, "structure_relaxed_by_dft": {"cubic_cell_side_angstrom": 10.56, "positions_angstrom": {"Al": [[2.685, 4.723, 3.902], [10.049, 6.094, 7.469], [2.217, 4.084, 0.936], [2.865, 5.105, 8.781], [8.12, 4.0, 6.523], [5.208, 4.203, 2.731]], "La": [[4.999, 2.873, 6.41], [10.021, 9.689, 8.328], [3.092, 6.965, 1.731], [1.268, 3.15, 6.306], [5.557, 9.82, 7.106], [4.591, 6.441, 5.86], [8.937, 0.941, 5.668], [0.045, 6.344, 4.33], [10.027, 3.039, 9.412], [6.768, 7.171, 2.778], [8.117, 0.206, 1.03], [10.156, 2.735, 3.049], [6.13, 5.505, 9.268], [1.627, 0.025, 0.941], [10.236, 7.148, 0.454], [2.195, 10.203, 5.41]], "O": [[5.219, 7.31, 0.432], [8.804, 3.196, 1.073], [3.041, 0.024, 3.033], [10.436, 1.432, 7.715], [8.053, 9.314, 6.802], [4.232, 8.884, 9.052], [4.35, 4.702, 7.922], [8.185, 1.114, 9.439], [8.948, 6.84, 6.254], [8.818, 8.643, 2.389], [3.417, 4.124, 2.371], [3.97, 8.753, 6.028], [8.289, 5.704, 0.131], [4.141, 9.766, 0.88], [6.584, 9.469, 10.394], [10.171, 7.286, 8.737], [3.359, 4.972, 10.468], [2.042, 8.249, 10.371], [0.877, 8.435, 2.289], [10.106, 9.815, 10.531], [5.637, 1.257, 8.345], [0.723, 5.677, 6.316], [5.744, 0.373, 2.583], [3.098, 1.452, 6.31], [1.423, 4.103, 8.632], [6.503, 7.361, 7.551], [6.448, 4.568, 1.536], [1.795, 9.338, 7.943], [5.628, 2.8, 3.679], [6.564, 4.735, 6.311], [6.228, 0.809, 5.242], [4.766, 8.484, 3.006], [1.123, 5.472, 1.273], [9.166, 3.372, 5.261], [6.789, 7.742, 5.017], [9.136, 4.632, 7.854], [5.135, 5.745, 3.546], [7.952, 1.372, 3.335], [10.337, 0.257, 2.444], [1.327, 2.536, 0.835], [7.649, 2.371, 7.201], [1.059, 4.142, 3.987], [8.74, 5.366, 2.679], [2.428, 6.46, 3.899], [6.845, 3.387, 9.453], [10.363, 9.112, 4.613], [3.427, 4.257, 5.372], [2.812, 6.805, 8.249], [0.479, 1.386, 4.894]], "Si": [[2.636, 8.286, 8.839], [8.085, 4.635, 1.351], [7.028, 1.992, 8.695], [7.626, 7.753, 6.406], [10.219, 9.276, 3.018], [4.424, 9.958, 2.515], [5.126, 8.838, 10.445], [6.381, 1.373, 3.74]]}}, "run_times": ["a learned potential's quench at 7 K/ps in LAMMPS, 4 melts to a run, 4 runs (398 to 401 atoms): 2,272 to 3,198 s each on 4 vCPUs (AMD EPYC).", "a learned potential's quench of 6 small cells in LAMMPS (81 atoms): 152 s on 4 vCPUs (AMD EPYC).", "r²SCAN relaxation, 6 runs (76 to 84 atoms): 49 to 110 s each on 16 vCPUs (AMD EPYC, Intel Xeon).", "r²SCAN single point, 6 runs (76 to 84 atoms): 10 to 46 s each on 16 vCPUs (Intel Xeon).", "HSE06 single point, 6 runs (76 to 84 atoms): 23 to 57 s each on 16 vCPUs (Intel Xeon)."]}